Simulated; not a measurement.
{"material": "amorphous Sb₂₄Ge₅Se₅₃.₂Te₁₇.₈", "family": "chalcogenide glasses", "design": {"Ge": 5, "As": 0, "Sb": 24, "Si": 0, "Ga": 0, "chalcogens": {"Se": 75, "Te": 25}}, "nominal_atomic_percent": {"Sb": 24, "Ge": 5, "Se": 53.25, "Te": 17.75}, "method": "One small cell of this glass. Two learned potentials were used, both NEPs fitted to r²SCAN-D3. The second is the first, fitted further with 1,739 structures of Sb with S, Se or Te. The second quenched this cell from the melt, at the density of its own larger glasses. The first's quench, which is also among the runs, only gave the glass's own record its density. r²SCAN-D3 in the DFT code relaxed the atoms without spin, with the volume held, and HSE06 was run on the result. A gap lies between a cell's highest filled and lowest empty levels at Γ. The gap without tail states leaves about four orbitals per hundred atoms out of each band. The formation energy is from the elements' crystals, with no correction. The quench is many orders of magnitude faster than any real melt's, and the glass has no hydrogen or pores, so a deposited film may be denser or lighter. This composition may crystallise or unmix when it is really melted. The potentials' structures are approximate, which can leave the gaps a little too narrow, and the second's haven't been compared with measurements.", "check_against_measurements": "None of these values has been checked against measurements.", "atoms_in_the_cell": {"Ge": 4, "Sb": 20, "Se": 43, "Te": 14}, "shows_crystalline_order": false, "formation_energy_ev_per_atom": -0.112, "r2scan_gap_ev": null, "r2scan_gap_without_tail_states_ev": 1.362, "hse06_gap_ev": null, "hse06_gap_without_tail_states_ev": 1.786, "relaxation": {"converged": true, "largest_force_left_ev_per_angstrom": 0.039}, "structure_from_the_learned_potential": {"cubic_cell_side_angstrom": 13.704, "positions_angstrom": {"Ge": [[7.63, 7.597, 6.257], [10.936, 11.107, 2.963], [12.778, 8.612, 2.469], [12.822, 4.667, 4.951]], "Sb": [[2.555, 13.244, 7.311], [9.577, 4.158, 11.22], [0.635, 1.377, 3.381], [8.407, 7.829, 11.816], [1.632, 11.33, 3.213], [5.066, 4.508, 0.038], [8.778, 9.901, 8.303], [8.01, 1.791, 3.677], [2.425, 9.712, 9.368], [8.077, 0.887, 12.981], [7.033, 8.395, 2.462], [2.788, 2.251, 10.057], [5.884, 11.969, 9.073], [7.448, 3.341, 7.302], [3.18, 7.964, 0.392], [2.552, 6.372, 10.911], [4.123, 1.11, 1.258], [9.241, 11.112, 13.466], [12.277, 8.298, 9.916], [3.355, 2.809, 6.428]], "Se": [[8.627, 1.797, 10.556], [9.504, 4.196, 5.893], [4.927, 6.827, 1.971], [13.149, 6.808, 5.96], [1.328, 8.751, 3.294], [0.732, 8.864, 11.328], [0.61, 9.677, 7.489], [10.363, 13.419, 13.399], [6.342, 9.483, 9.627], [4.112, 4.497, 9.935], [1.181, 2.282, 7.875], [7.812, 13.333, 5.284], [4.673, 1.419, 8.38], [7.345, 5.508, 11.257], [6.487, 0.304, 2.147], [4.193, 10.92, 3.649], [12.319, 10.552, 1.077], [11.273, 10.709, 10.775], [0.617, 11.675, 6.269], [11.294, 5.084, 3.154], [10.918, 11.076, 7.024], [11.707, 1.22, 3.0], [12.919, 3.949, 11.917], [3.321, 0.657, 4.954], [11.635, 12.975, 4.328], [9.361, 7.401, 7.882], [8.023, 6.64, 4.143], [2.285, 5.438, 13.354], [4.868, 2.042, 12.63], [13.692, 0.345, 13.113], [7.155, 12.208, 12.29], [9.798, 3.527, 0.08], [10.961, 7.235, 11.916], [1.186, 3.833, 4.135], [8.678, 11.503, 2.315], [2.153, 11.525, 0.616], [8.782, 7.596, 0.712], [6.176, 3.087, 5.052], [11.206, 9.086, 4.196], [4.242, 11.218, 7.164], [4.205, 3.482, 2.281], [7.43, 9.943, 6.052], [4.594, 7.883, 11.932]], "Te": [[11.683, 3.145, 6.749], [8.394, 0.635, 7.533], [4.184, 12.305, 11.324], [11.632, 12.458, 9.02], [5.548, 6.453, 7.35], [7.824, 4.282, 1.462], [1.015, 2.282, 0.678], [1.637, 12.349, 10.215], [12.705, 6.242, 1.392], [3.635, 7.614, 5.753], [13.606, 5.174, 9.733], [12.919, 1.544, 11.0], [4.562, 10.861, 1.144], [1.655, 6.21, 7.129]]}}, "structure_relaxed_by_dft": {"cubic_cell_side_angstrom": 13.704, "positions_angstrom": {"Ge": [[7.508, 7.687, 6.162], [10.876, 11.013, 3.153], [12.754, 8.505, 2.544], [12.867, 4.627, 4.963]], "Sb": [[2.968, 13.167, 7.218], [9.537, 4.239, 11.441], [0.198, 1.162, 3.257], [8.496, 8.04, 12.245], [1.491, 11.285, 3.0], [5.202, 4.489, 13.684], [8.877, 10.276, 7.767], [7.925, 1.452, 3.939], [2.486, 9.703, 9.25], [7.519, 1.198, 13.419], [7.017, 8.423, 2.524], [2.329, 2.351, 9.963], [6.076, 12.063, 9.222], [7.366, 2.917, 7.798], [3.203, 8.138, 0.197], [2.216, 6.21, 11.043], [4.043, 1.195, 1.681], [9.446, 11.437, 13.434], [12.042, 8.538, 9.908], [3.762, 2.8, 6.255]], "Se": [[8.179, 2.098, 10.891], [9.646, 4.466, 6.532], [4.987, 6.915, 1.692], [13.491, 6.742, 5.844], [1.301, 8.698, 3.241], [0.49, 8.993, 11.179], [1.337, 9.525, 6.921], [10.493, 0.092, 0.202], [6.955, 9.695, 9.604], [3.881, 4.428, 10.079], [1.38, 2.193, 7.564], [7.422, 13.256, 5.613], [4.988, 1.599, 8.286], [7.439, 5.754, 11.44], [6.344, 0.116, 2.295], [4.068, 11.089, 3.366], [12.387, 10.595, 1.314], [10.82, 10.866, 10.233], [0.95, 11.795, 6.218], [11.073, 5.25, 3.513], [11.627, 10.479, 6.554], [11.382, 1.194, 3.579], [0.024, 3.557, 10.785], [3.578, 0.666, 4.808], [11.448, 12.623, 4.842], [9.42, 7.682, 7.586], [7.571, 6.444, 4.124], [2.078, 5.705, 13.601], [4.932, 1.796, 12.871], [0.239, 0.627, 12.717], [7.242, 12.394, 12.471], [9.907, 3.899, 0.269], [11.034, 7.472, 12.064], [1.045, 3.566, 4.032], [8.767, 11.617, 2.268], [1.863, 11.494, 0.377], [8.998, 7.605, 1.059], [6.561, 3.26, 5.297], [10.923, 8.803, 4.082], [4.475, 11.019, 7.425], [4.402, 3.664, 2.369], [7.393, 9.928, 5.529], [4.275, 7.805, 11.541]], "Te": [[11.768, 3.32, 7.056], [8.891, 0.513, 7.424], [4.124, 12.283, 11.304], [12.323, 12.061, 8.467], [5.591, 6.595, 7.569], [7.615, 3.981, 1.483], [0.552, 2.482, 0.753], [1.607, 12.278, 9.99], [12.691, 6.037, 1.687], [3.991, 6.641, 5.318], [12.948, 5.141, 8.986], [11.578, 0.971, 11.784], [4.39, 11.282, 0.762], [1.898, 6.202, 7.176]]}}, "notes_on_the_results": {"why_null": "Values of r2scan_gap_ev and hse06_gap_ev that aren't known to be sound are left out."}, "run_times": ["the first learned potential's quench at 0.5 K/ps in LAMMPS, 4 melts to a run, 4 runs (400 atoms): 4,188 to 5,631 s each on 4 vCPUs (AMD EPYC, Intel Xeon).", "the second learned potential's quench at 0.5 K/ps in LAMMPS, 16 melts to a run: 6,504 s on 16 vCPUs (AMD EPYC).", "the second learned potential's quench of small cells in LAMMPS, 6 cells to a run: 136 s on 8 vCPUs (Intel Xeon).", "r²SCAN-D3 relaxation of the atoms in the DFT code, 6 cells to a run: 602 s on 16 vCPUs (AMD EPYC).", "HSE06 single point, 6 cells to a run: 459 s on 16 vCPUs (Intel Xeon).", "r²SCAN-D3 single point, 6 cells to a run: 66 s on 16 vCPUs (Intel Xeon)."]}